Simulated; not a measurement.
{"formula": "Rb4LiCu3F12", "space_group": "I4/mmm", "property": "band gap", "method": {"name": "HSE06, without phonons or spin–orbit coupling", "program": "dft", "known_error": "In our tests on 44 magnetic insulators of 3d metals, HSE06 missed the measured gap, mostly an edge of absorption, by 0.7 eV on average, and was usually too wide."}, "notes": ["HSE06 can hold up moments and open a false gap in a compound of more than divalent copper that is really a metal.", "The remaining notes are on the crystal's structure and ground state.", "r²SCAN can choose the wrong magnetic order, or give one to a crystal that really has none."], "caution": "The crystal's structure or ground state is in some doubt; see the notes after the results.", "values": {"band_gap_eV": 1.65, "gap_type": null, "least_direct_gap_eV": null}, "structure": {"cell": {"a": 8.29, "c": 7.94}, "sites": [["Rb", "8f", 0.25, 0.25, 0.25], ["Li", "2a", 0, 0, 0], ["Cu", "2b", 0, 0, 0.5], ["Cu", "4c", 0, 0.5, 0], ["F", "4d", 0, 0.5, 0.25], ["F", "4e", 0, 0, 0.2579], ["F", "8i", 0.273, 0, 0], ["F", "8j", 0.2638, 0.5, 0]], "relaxed_in": "r²SCAN", "starting_structure": "a guess, made by putting other elements into another crystal's structure, and relaxing or resizing it with learned potentials"}, "ground_state": {"method": "r²SCAN", "program": "dft", "energy_above_hull_meV_per_atom": 0, "band_gap_eV": 0.44, "magnetic_order": "antiferromagnetic", "kind_of_order_is_decided_in_this_method": false}, "notes_on_the_results": {"notes": ["Whether the gap is direct is left open, since the calculated cell, of 40 atoms, is nearly 8 copies of a smaller one, whose bands it folds together.", "The remaining notes are on the crystal's structure and ground state.", "The crystal's relaxation began in space group Im-3m with 20 atoms in the primitive cell, and didn't keep that symmetry.", "The magnetic order is undecided, since the states that were compared may fill their orbitals differently.", "Against the structure on which the magnetic orders were first compared, the lowest one's relaxation strains the crystal by up to 2.6% and shifts atoms by up to 0.11 Å."]}, "run_times": {"this_property": ["HSE06 single point with band energies (40 atoms, 3×3×3 k-mesh, bands at 5 k-points, spin-polarised): 88 s on 32 vCPUs (Intel Xeon)."]}}